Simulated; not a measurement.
{"formula": "Ca2HfS4", "space_group": "Cmmm", "property": "Bader charges", "method": {"name": "r²SCAN, with Bader's analysis of the density", "program": "our DFT code", "known_error": "In our tests on over 100 crystals, our DFT code's and VASP's mean charges of an element differed by 0.01 e in the median, and by about 0.3 e at most, in perchlorates, where our DFT code's match a calculation with all the electrons."}, "notes": ["Sites are numbered by element in the order of the structure's list, and are given only where an element's atoms differ by 0.05 e or more.", "A Bader charge is not an oxidation state: in a salt it's usually smaller, and in an alloy it also counts how the atoms share the space.", "Our own script averages the atoms' charges, and gives any maximum of the density on a bond between two like atoms of a non-metal or metalloid to those atoms.", "The values leave out spin–orbit coupling.", "The remaining notes are on the crystal's structure and ground state.", "The gap in r²SCAN is typically 20 to 30% too narrow, by our tests."], "values": {"mean_charges_e": {"Ca": 1.53, "Hf": 2.29, "S": -1.33}, "charges_of_unlike_sites_e": {"S1": -1.28, "S2": -1.39}, "mean_basin_volumes_Å3": {"Ca": 13.2, "Hf": 12.4, "S": 33.0}}, "structure": {"cell": {"a": 8.13, "b": 11.184, "c": 3.828}, "sites": [["Ca", "4e", 0.25, 0.25, 0], ["Hf", "2c", 0.5, 0, 0.5], ["S", "4g", 0.286, 0, 0], ["S", "4j", 0, 0.2713, 0.5]], "relaxed_in": "r²SCAN", "starting_structure": "a guess, made by putting other elements into another crystal's structure, and relaxing or resizing it with learned potentials"}, "ground_state": {"method": "r²SCAN", "program": "our DFT code", "energy_above_hull_meV_per_atom": 4, "magnetic_order": "none"}, "run_times": {"this_property": ["Our DFT code, r²SCAN single point with Bader charges (7 atoms, 240 k-points): 15 s on 4 vCPUs (AMD EPYC)."]}}